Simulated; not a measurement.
{"film": "amorphous In–Si oxide (In:Si = 5:1)", "defect": "one H in an oxygen vacancy", "series": "Single H atoms in oxygen vacancies in amorphous In–Si oxide (In:Si = 5:1), from site to site", "method": "Plane-wave PAW DFT in our DFT code, at the one k-point (¼, ¼, ¼) and at the film's own fixed lattice. r²SCAN found the structures, with the middle of a smooth cutoff at 330 eV in the searches and then at 540 eV. HSE06, DD-PBE0 and HISS are single points at those structures, at 510 eV. DD-PBE0 has 1/ε∞ = 0.274 of exact exchange, by the film's calculated ε∞, and HISS is a double range-separated hybrid. An even number of electrons was relaxed without spin, and then tested for a lower magnetic state in r²SCAN, but in the hybrids only at saddles with a narrow gap. \"HSE06, relaxed\" is no single point, but has each structure converged again in HSE06. At each charge DFT relaxed starting structures about the site, and for a full shell that stayed there a learned potential proposed more. The lowest form at the site was taken, which needn't be the lowest in the cell. Where hops were searched, it then settled, step by step, into any lower minimum that it reaches with its electrons kept, either over less than 0.2 eV or, if that minimum is no hop away, by a way no higher than its lowest hop. Values are for the settled form unless they say otherwise. Only forms with the H on metal were searched, and a hydroxyl beside trapped electrons may lie lower, as one did by 1.1 eV in r²SCAN in a cell of amorphous SnO₂. Further electrons count as the defect's if a metal within 4.2 Å of the H has a good share of them, so their trap may be a new bond beside it. Some starts at −1 moved metals, an O or the H by 1 to 3 Å to make room for one, and how fast such a form arises is unknown. The learned potential followed up only the first round of those starts, and only where that gave a new or lower form. A hop moves an O or H by over 1.5 Å to another site, or changes what an H is bonded to. It keeps any trapped electrons at every minimum and saddle on its way, and in r²SCAN has a barrier back of at least 0.15 eV. Its barrier is r²SCAN's highest saddle over the start, with no zero-point energy or correction for images. Where it has several, those within 0.1 eV of that one were tested too, and some lower ones, as where its prefactor is large. Its rate adds the waiting time over any of them that lengthens the wait by a quarter or more in some method. An untested one may still be the slowest. A rate is along that one way, and counts no time in any minimum but the start. A hop's end may fall further. A single hop may be undone, so these aren't the activation energies of diffusion. Climbing-image nudged elastic bands (NEBs) ran towards the likeliest neighbouring minima. A saddle was sought at each hump, and any that converged was relaxed down both sides, until saddles, or NEBs with no hump, joined the two ends, or a few rounds had run. The lowest hops found are given, with each sort of end in turn. Rates are from harmonic transition-state theory with quantum modes and no thermal expansion, times Skodje and Truhlar's tunnelling factor for a parabolic barrier. A prefactor is one saddle's rate divided by exp(−barrier/kT), so it includes the zero-point energy, which the barrier leaves out. Every method's rate has r²SCAN's prefactor, in which any other mode within 15 cm⁻¹ of zero counts as 15. The modes are the whole cell's, at the lower cutoff. Structures and charges are r²SCAN's. A metal counts as bonded to O and to H within 2.65 and 2.45 Å for In and 2.15 and 1.95 Å for Si. A bond to O is broken or made if it passes that by 0.15 Å on both sides. Coordinates are in Å from the O, the vacant site, the H or the middle of two H.", "film's_making": "The film is modelled by 6 cubic and periodic cells of 155 atoms, with no surface and no hydrogen of their own. They're fully oxidised (In at +3, Si at +4), so no cation dopes them, and they have no carriers. A learned potential cooled each from a melt, at 30 K/ps from 1,900 to 700 K, at no pressure. Its cations began mixed at random, and cells so small can't show whether they would separate. r²SCAN relaxed the cells to zero pressure, though a cube keeps a shear stress, mostly of 1 to 2 GPa, and aged them: it put a vacancy (neutral, and +2) or a proton at each O, or a hydride beside each metal atom, relaxed, undid that and relaxed again, and kept forms that were over 0.04 eV lower with no O–O or metal–metal bond. A wider search can still find lower ones. A sputtered or ALD film isn't made so, and its structure may differ.", "known_errors": "A random sample of defects was repeated, across some tens of amorphous oxides of In or Sn with various other cations. At the same structures, 55 r²SCAN barriers differed in VASP by 0.04 eV (root mean square; 5% of their mean). Against the RPA at the same structures, 227 barriers differed by 14% of their mean in r²SCAN, 8% in HSE06, 7% in DD-PBE0 and 18% in HISS (root mean squares). On average r²SCAN's were 7% lower, and HISS's 7% higher. The following tests are of the same methods in amorphous In–Ga–Zn oxides, and not in this film. At 34 sites r²SCAN's search was repeated with twice the effort and another seed. Of their 50 lowest barriers, 37 stayed within 0.05 eV. The rest moved by a median of 24%, and three several-fold, mostly as the defect began in another form. At the full cutoff and with opposite finite differences, 12 hops' r²SCAN prefactors moved by 0.08 of a decade (root mean square; 20%), but the harmonic approximation itself wasn't tested. Converged again in cells eight times as large, in r²SCAN at the lower cutoff, 61 barriers moved by 0.10 eV (root mean square; 12% of their mean), and most where the defect rearranges the film widely. Nine more had saddles whose filled level lay over r²SCAN's conduction edge or within 0.3 eV of it, and at least four of those ionised. Even with their electrons kept at the defect, the nine fell by 25% on average (17% in HSE06 at those structures), and two by over 75%.", "lab_check": "Nothing that this method gives for defects in this film has been checked against measurements. Against six measured amorphous oxides with Sn or Mg, HSE06's gaps were on average 31% too narrow, and HISS's and DD-PBE0's 12 and 15% off (root mean squares). What follows is of the same method in oxides of In, Ga and Zn alone. We found no measured barrier or rate that is known to be this defect's, so these values are unchecked. Models of films' anneals and transistors' drift that were built on like calculations have missed their tests against measurements.", "cell": {"atoms": "In50 Si10 O95", "side_Å": 12.62, "film's_density_g/cm³": 6.14}, "site": "cell 6, site 98 (In3), an O that was chosen at random, apart from its cell's others", "charges": [{"charge": "+1", "start": {"vacant_O_site_in_the_perfect_film": {"its_metals_(and_how_many_O_each_has)": "In at 2.06 Å (6 O), In at 2.07 Å (6 O), In at 2.09 Å (6 O)", "Bader_charge_e": -1.26, "electron's_potential_energy_over_the_mean_at_O_eV": 0.46}, "hydrogen_is": "H on metal", "hydrogen": [{"nearest_O_Å": 2.55, "its_metals": "In at 1.93 Å (5 O), In at 2.00 Å (5 O), In at 2.18 Å (5 O)", "Bader_charge_e": -0.48}]}, "search": "36 relaxations at neighbouring places, 34 NEBs and 42 saddles", "ionising": "It can give electrons to the conduction band, as it becomes a hydroxyl. In r²SCAN the lowest such way found has its top 1.12 eV over the start. That is only an upper bound, and has no rate, since the band lies well over its true edge at this k-point.", "hops": [{"hop": "from H on metal to a hydroxyl", "saddles_on_the_way": 2, "H_moves_Å": [2.6], "film's_change": {"furthest_move": "O by 0.50 Å", "bonds_broken": "2 In–O", "bonds_made": "1 In–O"}, "saddle": {"its_unstable_mode_moves_most": "H", "hydrogen": [{"nearest_O_Å": 1.416, "next_O_Å": 2.6, "between_those_O_Å": 3.36, "nearest_O's_metals": "In at 2.10 Å (6 O), In at 2.19 Å (6 O), In at 2.26 Å (5 O)", "its_metals": "In at 2.11 Å (5 O), In at 2.29 Å (6 O), In at 2.36 Å (5 O)", "Bader_charge_e": -0.09}], "atoms_within_3.5_Å_of_the_moving_H_xyz": "H 0.00 0.00 0.00; O 0.36 -1.28 0.48; In 0.37 1.82 -1.01; In -0.69 -1.77 -1.28; In -2.00 0.95 0.81; O -0.32 1.63 1.99; O -2.28 -1.52 0.41; Si 1.31 1.79 2.00; O 1.79 2.47 0.59; O 2.17 0.43 2.28; O -1.62 2.74 -0.42; In -0.93 -2.32 2.01; O 1.93 1.12 -2.35; In 2.26 -2.33 0.24", "imaginary_wavenumber_cm⁻¹": 1326}, "end": {"hydrogen_is": "a hydroxyl", "hydrogen": [{"nearest_O_Å": 0.976, "next_O_Å": 2.03, "between_those_O_Å": 2.89, "nearest_O's_metals": "In at 2.19 Å (6 O), In at 2.24 Å (5 O), In at 2.28 Å (5 O)", "Bader_charge_e": 0.6}], "trapped_electrons": {"of_the_highest_filled_level": "In with 5 O has 18% (and gains 0.53 e), In with 5 O has 13% (and gains 0.41 e), In with 5 O has 7% (and gains 0.19 e)", "closest_of_those_metals": "In–In at 3.17 Å, against 3.23 in the perfect film"}}, "end_over_the_start_eV": {"r²SCAN": -0.18, "HSE06": -0.23, "DD-PBE0": -0.19, "HISS": -0.02, "HSE06, relaxed": -0.24}, "barrier_eV": {"r²SCAN": 0.93, "HSE06": 1.0, "DD-PBE0": 1.04, "HISS": 1.26, "HSE06, relaxed": 0.98}, "barrier's_range_across_methods": {"eV": 0.33, "percent_of_their_mean": 31}, "zero-point_change_eV": -0.09, "rates": {"100 °C": {"prefactor_THz": 1100.0, "log10_of_the_rate_per_second": {"r²SCAN": 2.4, "HSE06": 1.6, "DD-PBE0": 1.0, "HISS": -2.0, "HSE06, relaxed": 1.8}, "range_in_decades": 4.4, "H's_rate_over_D's": 4.6}, "250 °C": {"prefactor_THz": 300.0, "log10_of_the_rate_per_second": {"r²SCAN": 5.5, "HSE06": 4.9, "DD-PBE0": 4.5, "HISS": 2.3, "HSE06, relaxed": 5.0}, "range_in_decades": 3.1, "H's_rate_over_D's": 2.3}, "400 °C": {"prefactor_THz": 180.0, "log10_of_the_rate_per_second": {"r²SCAN": 7.3, "HSE06": 6.8, "DD-PBE0": 6.5, "HISS": 4.8, "HSE06, relaxed": 6.9}, "range_in_decades": 2.4, "H's_rate_over_D's": 1.9}}}, {"hop": "from H on metal to a hydroxyl", "saddles_on_the_way": 2, "H_moves_Å": [1.87], "film's_change": {"furthest_move": "In by 0.56 Å", "move_over_0.5_Å": "1 In", "bonds_broken": "3 In–O", "bonds_made": "1 In–O"}, "saddle": {"its_unstable_mode_moves_most": "H", "hydrogen": [{"nearest_O_Å": 1.497, "its_metals": "In at 2.04 Å (4 O), In at 2.20 Å (5 O)", "Bader_charge_e": -0.13}], "atoms_within_3.5_Å_of_the_moving_H_xyz": "H 0.00 0.00 0.00; O 0.01 0.56 -1.39; In 1.14 1.25 1.14; In 0.05 -2.09 0.69; O -1.51 -1.99 -0.90; O 2.62 0.47 -0.25; O -0.87 2.02 1.66; In -0.38 -1.31 -2.50; O 1.12 -2.49 -1.14; In 1.87 1.69 -1.80; In -1.39 0.23 2.85; In -3.09 -0.85 -0.31; O 1.49 2.99 0.01; In -1.40 1.91 -2.37; O -2.99 1.19 -1.13; O 1.14 -2.09 2.47; O -3.09 0.20 1.50", "imaginary_wavenumber_cm⁻¹": 1323}, "end": {"hydrogen_is": "a hydroxyl", "hydrogen": [{"nearest_O_Å": 0.976, "next_O_Å": 2.66, "between_those_O_Å": 3.0, "nearest_O's_metals": "In at 2.22 Å (5 O), In at 2.25 Å (6 O), In at 2.29 Å (6 O)", "Bader_charge_e": 0.51}], "trapped_electrons": {"of_the_highest_filled_level": "In with 4 O has 11% (and gains 0.48 e), In with 5 O has 9% (and gains 0.28 e), In with 5 O has 6% (and gains 0.23 e)", "closest_of_those_metals": "In–In at 3.12 Å, against 3.23 in the perfect film"}}, "end_over_the_start_eV": {"r²SCAN": 0.07, "HSE06": 0.06, "DD-PBE0": 0.13, "HISS": 0.39, "HSE06, relaxed": 0.03}, "barrier_eV": {"r²SCAN": 1.08, "HSE06": 1.14, "DD-PBE0": 1.19, "HISS": 1.4, "HSE06, relaxed": 1.13}, "barrier's_range_across_methods": {"eV": 0.32, "percent_of_their_mean": 27}, "zero-point_change_eV": -0.08, "rates": {"100 °C": {"prefactor_THz": 2000.0, "log10_of_the_rate_per_second": {"r²SCAN": 0.7, "HSE06": -0.1, "DD-PBE0": -0.7, "HISS": -3.6, "HSE06, relaxed": 0.0}, "range_in_decades": 4.4, "H's_rate_over_D's": 4.3}, "250 °C": {"prefactor_THz": 560.0, "log10_of_the_rate_per_second": {"r²SCAN": 4.4, "HSE06": 3.8, "DD-PBE0": 3.3, "HISS": 1.2, "HSE06, relaxed": 3.8}, "range_in_decades": 3.1, "H's_rate_over_D's": 2.2}, "400 °C": {"prefactor_THz": 360.0, "log10_of_the_rate_per_second": {"r²SCAN": 6.5, "HSE06": 6.0, "DD-PBE0": 5.7, "HISS": 4.1, "HSE06, relaxed": 6.1}, "range_in_decades": 2.4, "H's_rate_over_D's": 1.8}}}, {"hop": "from H on metal to a hydroxyl", "saddles_on_the_way": 1, "H_moves_Å": [2.96], "film's_change": {"furthest_move": "In by 0.24 Å"}, "saddle": {"its_unstable_mode_moves_most": "H", "hydrogen": [{"nearest_O_Å": 1.51, "its_metals": "In at 1.93 Å (5 O), In at 2.16 Å (5 O)", "Bader_charge_e": -0.07}], "atoms_within_3.5_Å_of_the_moving_H_xyz": "H 0.00 0.00 0.00; O 1.12 0.80 -0.63; In -0.55 1.73 0.64; In -1.33 -1.65 0.42; O -1.39 1.21 -1.76; O -0.35 -2.05 -1.49; O 2.37 -1.58 0.24; O -0.39 -1.79 2.28; In 3.03 0.63 0.29; In 0.52 2.16 -2.22; In 1.78 -1.97 -1.72; O 0.97 2.11 2.15; In -1.79 -0.70 -2.74; O -2.90 -1.41 -1.12; O -0.03 3.45 -0.44", "imaginary_wavenumber_cm⁻¹": 1360}, "end": {"hydrogen_is": "a hydroxyl", "hydrogen": [{"nearest_O_Å": 0.97, "next_O_Å": 2.31, "between_those_O_Å": 3.28, "nearest_O's_metals": "In at 2.20 Å (6 O), In at 2.27 Å (7 O), In at 2.29 Å (5 O)", "Bader_charge_e": 0.57}], "trapped_electrons": {"of_the_highest_filled_level": "In with 5 O has 16% (and gains 0.51 e), In with 5 O has 11% (and gains 0.33 e), In with 5 O has 7% (and gains 0.20 e)", "closest_of_those_metals": "In–In at 3.09 Å, against 3.23 in the perfect film"}}, "end_over_the_start_eV": {"r²SCAN": -0.31, "HSE06": -0.31, "DD-PBE0": -0.26, "HISS": -0.05, "HSE06, relaxed": -0.33}, "barrier_eV": {"r²SCAN": 1.48, "HSE06": 1.53, "DD-PBE0": 1.57, "HISS": 1.76, "HSE06, relaxed": 1.53}, "barrier's_range_across_methods": {"eV": 0.29, "percent_of_their_mean": 18}, "zero-point_change_eV": -0.08, "rates": {"100 °C": {"prefactor_THz": 2000.0, "log10_of_the_rate_per_second": {"r²SCAN": -4.7, "HSE06": -5.3, "DD-PBE0": -5.9, "HISS": -8.5, "HSE06, relaxed": -5.3}, "range_in_decades": 3.9, "H's_rate_over_D's": 4.6}, "250 °C": {"prefactor_THz": 560.0, "log10_of_the_rate_per_second": {"r²SCAN": 0.5, "HSE06": 0.0, "DD-PBE0": -0.4, "HISS": -2.2, "HSE06, relaxed": 0.0}, "range_in_decades": 2.8, "H's_rate_over_D's": 2.2}, "400 °C": {"prefactor_THz": 370.0, "log10_of_the_rate_per_second": {"r²SCAN": 3.5, "HSE06": 3.1, "DD-PBE0": 2.8, "HISS": 1.4, "HSE06, relaxed": 3.1}, "range_in_decades": 2.1, "H's_rate_over_D's": 1.8}}}]}], "note_on_the_runs": "A run of rough relaxations has up to four, with the time of all and the steps of the longest.", "run_times": ["rough r²SCAN relaxations of a search, in our DFT code, 9 runs (155 atoms): 296 to 1,540 s each on 4 vCPUs (AMD EPYC, Intel Xeon).", "rough r²SCAN bands, with their saddles and descents, in our DFT code, 34 runs (155 atoms): 245 to 7,417 s each on 4 vCPUs (AMD EPYC, Intel Xeon).", "r²SCAN saddle search and single point, in our DFT code, 4 runs (155 atoms): 255 to 617 s each on 8 vCPUs (AMD EPYC, Intel Xeon).", "single points in HSE06, DD-PBE0, HISS, with the search for lower states, in our DFT code, 6 runs (155 atoms): 39 to 95 s each on one H100.", "HSE06 saddle search and single point, in our DFT code, 3 runs (155 atoms): 26 to 36 s each on one H100.", "r²SCAN relaxation and single point, in our DFT code, 3 runs (155 atoms): 331 to 516 s each on 8 vCPUs (AMD EPYC, Intel Xeon).", "HSE06 relaxation and single point, in our DFT code, 3 runs (155 atoms): 23 to 35 s each on one H100.", "the whole cell's rough r²SCAN force constants, by finite differences, in our DFT code, 4 runs (155 atoms): 146 to 209 s each on one H100."]}